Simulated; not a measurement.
{"property": "local vibrational modes of a defect", "host": "bixbyite Sc₂O₃", "formula": "Sc2O3", "defect": "Al on a site of Sc", "symbol": "Al_Sc", "charge": "+1", "space_group_of_the_host": "Ia-3", "series": ["Local modes of an atom on a site of Sc in bixbyite Sc₂O₃", "Local modes of Al_Sc in bixbyite Sc₂O₃, by charge", "Local modes of Al_Sc(+1) across hosts"], "method": "Every value is calculated by DFT, and not measured, in the plane-wave PAW program VASP 6.6.1, and is in the meta-GGA r²SCAN unless it's under another method's name. The cell has 80 sites, on the lattice of r²SCAN in our DFT code, with one mean-value k-point, a cutoff of 500 eV and the PAW files Al, O_GW_new and Sc_sv_GW. Its charge has a uniform background, and its forces no correction for that. Each run began with a rough one in PBEsol, from neutral atoms, whose mismatch in charge can set off a BRMIX warning there. The form and spin that it starts from were the lowest at this charge in HSE06, in a search of many sites, shapes and spins in our DFT code, on an earlier build, in which this charge is stable for some Fermi levels. That leaves out states whose carrier spreads into the host's bands. Such a search misses a lower form in about 4% of cases. r²SCAN relaxed that start, and moved the light atom (Al#1) by ±0.02 Å along three axes. The other force constants began as the perfect supercell's in r²SCAN, with guessed springs for new bonds. Those that a local mode needs were then calculated, by further moves along it, until at least 95% of it lay along calculated moves. That analysis is by our own code. To compare methods, the screened hybrid HSE06 and the GGAs PBEsol and RPBE were each set to relax the defect in that cell, and to move one light atom there along its stiffest axis. All keep that one lattice. Each method's own would change its values. There is no dispersion term, spin–orbit coupling, temperature or zero-point expansion of the lattice.", "lab_check": "For modes of heavier atoms, r²SCAN passed a check against 45 measured lines in semiconductors, with none in an oxide. It found no mode for one. Its harmonic values of the rest were 2.0% off on average and 9% at worst, and its changes between defects in one host were 8% off, with the right sign in 269 of the 270 that were over 3%. HSE06 was about 2% off, and PBEsol and RPBE 3 to 4% too low. Over both H and heavier atoms, 45 isotope shifts were 4.6% off. Most of the measured lines were read in abstracts, reviews and tables, and no mode in a gap of the host's bands was among them.", "known_error": "In 95 defects in oxides, nitrides and other crystals with wide gaps, a cell of about twice this size changed local modes by 0.5% on average and 2.6% at most, but for one that relaxed otherwise. A 2×2×2 k-mesh changed those of about 120 defects by 0.2% on average and 3% at most. Harder PAW files at 950 eV changed 115 defects' modes by 0.5% on average and 7% at most. Moving every atom changed three defects' by at most 0.2%. A mode near a band's edge can count as local in one cell and not in another, and one can be missed if it's weakly localised, above all in a gap, or if it lies mostly on a displaced neighbour. Under 1,000 cm⁻¹ HSE06's values, which come from its forces, are now and then rough. ", "definitions": "A local mode here lies outside the perfect crystal's phonon bands (over 1% above their top, or in a gap and 2.5% clear of them), and has at least 30% of its kinetic energy on the light atoms and their neighbours. The defect's other atoms may have modes of their own, which are given apart, and only where they were calculated and lie over 2% above the bands. The point group is that of the atoms within about 3 Å of the defect, to 0.05 Å. Modes that it makes degenerate are given as one, at their mean, since the cell's shape and its k-points can split them, and can lower the point group too. Wavenumbers are harmonic unless they're called anharmonic, and are for each element's commonest isotope. Whether a mode shows in infrared absorption or Raman scattering isn't calculated. A light atom's force constants and own wavenumbers are with every other atom held, along its three principal axes, and aren't lines of a spectrum. Its quartiles are those of the wavenumbers among which its kinetic energy along that axis is shared once all atoms move. Inside the host's bands these are rough, since they rest mostly on the perfect crystal's force constants, and are no sharp lines. A small v is a vacancy.", "notes": ["In the search this charge was not stable in r²SCAN, so it may not occur in equilibrium."], "structure_in_r²SCAN": {"shape": "One Al lies on a 6-fold site of Sc, with 5 O at 1.82 to 2.02 Å.", "point_group": "C1", "atoms_Å": {"Al#1": "0.000 0.000 0.000", "O#2": "1.361 -0.787 -0.919", "O#3": "-0.718 1.338 -1.147", "O#4": "1.183 1.025 1.093", "O#5": "-0.746 -0.975 1.466", "O#6": "-1.217 -1.223 -1.052", "O#7": "-1.447 1.739 1.393"}, "largest_force_left_eV/Å": 0.006}, "electrons_in_r²SCAN": {"net_spin_μB": 1, "moments_in_the_atoms'_spheres_μB": {"O#3": 0.07, "O#4": 0.06, "O#7": 0.57}, "least_gap_within_one_spin_at_the_k_point_eV": 0.74, "energies_of_other_net_spins_above_it_unrelaxed_eV": {"3 μB": 4.72}}, "top_of_the_host's_phonon_bands_in_r²SCAN": "703 cm⁻¹, from the force constants of a perfect cell of 160 sites. Those lack the long-range field of the longest longitudinal optical waves, which may lie higher, or in a gap. Without that field a gap among the optical bands can also close, and a mode in it then isn't listed.", "local_modes": "In r²SCAN none was found about Al#1, whose motion is shared among the host's own modes, or only weakly localised.", "light_atoms_in_r²SCAN": [{"atom": "Al#1", "neighbours_Å": {"O#2": 1.821, "O#3": 1.903, "O#4": 1.909, "O#5": 1.912, "O#6": 2.02}, "principal_axes": [{"axis": "-0.74 0.38 0.55", "force_constant_eV/Å²": 19.8, "own_wavenumber_cm⁻¹": 446, "quartiles_cm⁻¹": [280, 430, 510]}, {"axis": "0.20 -0.65 0.73", "force_constant_eV/Å²": 15.4, "own_wavenumber_cm⁻¹": 394, "quartiles_cm⁻¹": [280, 380, 450]}, {"axis": "0.64 0.65 0.41", "force_constant_eV/Å²": 12.7, "own_wavenumber_cm⁻¹": 357, "quartiles_cm⁻¹": [250, 320, 410]}]}], "own_wavenumber_of_Al#1_along_its_stiffest_axis": {"by_method_cm⁻¹": {"r²SCAN": 446, "HSE06": 459, "PBEsol": 373, "RPBE": 393}, "methods'_range_as_%_of_their_mean": 20.6}, "bonds_by_method_Å": {"Al#1–O#2": {"r²SCAN": 1.821, "HSE06": 1.817, "PBEsol": 1.856, "RPBE": 1.845}}, "host_crystal": {"primitive_cell_Å": ["4.9169 4.9169 4.9169", "4.9169 -4.9169 -4.9169", "-4.9169 4.9169 -4.9169"], "supercell_matrices": {"80 sites": [[1, 0, 1], [0, 1, 1], [-1, -1, 0]]}}, "run_times": ["r²SCAN relaxation, force constants and local modes, in VASP, in the small cell (80 atoms): 4,473 s on 16 vCPUs (AMD EPYC).", "HSE06 relaxation and displacements, in VASP, in the small cell (80 atoms): 4,464 s on 32 vCPUs (AMD EPYC).", "PBEsol relaxation and displacements, in VASP, in the small cell (80 atoms): 1,503 s on 16 vCPUs (AMD EPYC).", "RPBE relaxation and displacements, in VASP, in the small cell (80 atoms): 1,039 s on 16 vCPUs (AMD EPYC).", "r²SCAN single point at another spin, in VASP, in the small cell (80 atoms): 203 s on 16 vCPUs (AMD EPYC)."]}